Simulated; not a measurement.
{"formula": "BaYNi10", "space_group": "Pmmm", "property": "orbital make-up of the electronic states", "method": {"name": "r²SCAN, with Löwdin's projections of the states", "program": "our DFT code", "known_error": "In our tests on 61 crystals, our DFT code and VASP agreed within 0.05 eV on a centre and 1 point on a share nine times in ten, but another choice of orbitals often changes a share by 10 to 60% of itself, and typically moves a centre by 0.1 eV, or by 0.3 for an early metal's d and 0.7 for a metal's p."}, "notes": ["Our DFT code projects the states on free atoms' orbitals, made orthogonal by Löwdin's method, and our own script averages over energy, so counts and shares are approximate.", "A shell's centre is the mean energy of the middle 80% of its filled states, over all its element's atoms, and its marks are the means around their 10% and 90% points. Its count includes its share of the bonds, so a formally empty shell has one too.", "Energies are from the Fermi level, and states are counted down to −12 eV, or −17 for Ba 5p and Y 4d. A shell may have gaps between its marks, so its centre is a mean and needn't be a level. Weight in a distant band can pull a mark far out, and the centre too.", "Densities of states are of both spins, and are converged to about 5%, except beside narrow peaks and in dips. Those at the Fermi level are averaged over about 0.1 eV, so beside a steep edge they take in its tail.", "The rest of the states lies in shells that aren't named, such as most elements' outer s, or in no orbital, as between the atoms. Most metals' empty p shells aren't projected on, so their neighbours' counts and shares take in part of that weight.", "The empty d shell of Ba is projected on for the shares, and not for the counts.", "The d shells of Ba and Y are wide enough to take in part of the neighbours' states, so their weight in the filled states and at the Fermi level can be too high.", "These states are calculated without spin–orbit coupling, which would split Ba 5p.", "The remaining notes are on the crystal's structure and ground state.", "r²SCAN can give a metal moments that are too large, or that the real one lacks, and can choose the wrong order."], "structure": {"cell": {"a": 3.901, "b": 4.978, "c": 8.68}, "sites": [["Ba", "1a", 0, 0, 0], ["Y", "1g", 0, 0.5, 0.5], ["Ni", "1d", 0.5, 0, 0.5], ["Ni", "1f", 0.5, 0.5, 0], ["Ni", "2q", 0, 0, 0.3423], ["Ni", "2r", 0, 0.5, 0.1793], ["Ni", "4v", 0.5, 0.2582, 0.2642]], "relaxed_in": "r²SCAN", "starting_structure": "a guess, made by putting other elements into a structure that a learned potential had relaxed, and scaling its cell"}, "values": {"filled_shells": {"Ba 5p": {"electrons_per_atom": 5.9, "centre_eV": -12.78, "lower_mark_eV": -13.1, "upper_mark_eV": -10.6}, "Y 4d": {"electrons_per_atom": 2.3, "centre_eV": -2.84, "lower_mark_eV": -4.9, "upper_mark_eV": -0.8}, "Ni 3d": {"electrons_per_atom": 8.9, "centre_eV": -1.85, "lower_mark_eV": -3.4, "upper_mark_eV": -0.6}}, "states_at_the_fermi_level_per_eV_per_atom": 0.77, "mean_states_per_eV_per_atom_in_ranges_from_the_fermi_level": {"−1.5 to 0 eV": 2.21, "−0.3 to 0 eV": 1.03, "0 to 0.3 eV": 0.68, "0 to 1.5 eV": 0.55}, "shares_at_the_fermi_level_percent": {"Ni 3d": 81, "Y 4d": 3, "Ba 5d": 2, "the rest": 14}, "states_at_the_fermi_level_per_eV_per_atom_of_its_element": {"Ba 5d": 0.21, "Y 4d": 0.25, "Ni 3d": 0.75}}, "ground_state": {"method": "r²SCAN", "program": "our DFT code", "energy_above_hull_meV_per_atom": 69, "magnetic_order": "ferromagnetic"}, "notes_on_the_results": {"notes": ["Within 1.5 eV of the Fermi level the density of states, per eV and atom and averaged over about 0.1 eV, is highest (2.98) at −0.95 eV. Within 1.5 eV of the Fermi level it is lowest (0.38) at +0.90 eV."]}, "run_times": {"this_property": ["Our DFT code, r²SCAN single point with density of states, 2 runs (12 atoms, 252 k-points, 1,768-point k-mesh for the density of states, spin-polarised): 83 to 97 s each on 16 vCPUs (AMD EPYC).", "Of these, the runs added for the analysis of the shells (methods run: r²SCAN) used 22 vCPU-minutes.", "Of these, the runs added for the analysis of the Fermi level (methods run: r²SCAN) used 26 vCPU-minutes.", "A calculation may also rest on runs that weren't added for it."]}}